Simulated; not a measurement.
{"material": "Pm-3m LaAlO₃(110) on F-43m InP(110)", "family": "junctions of semiconductors and insulators", "design": {"substrate": "InP", "film": "LaAlO3 Pm-3m", "fit": 1}, "method": "One abrupt interface between two stoichiometric slabs in vacuum, at 0 K, with the film strained to the substrate. Indices are on the axes of each space group's standard setting. Each crystal was relaxed beforehand in r²SCAN+rVV10 in VASP. The learned potential PET-MAD ranked its faces and endings, and with D3 chose the arrangement, and but for magnetic metals and some other magnets set the film's thinning and inner displacements and each slab's far face, which DFT holds as they are. r²SCAN+rVV10 in our DFT code (PAW, 480 eV, dipole correction) relaxed up to 6 Å on each side of the interface, and the same atoms of each slab alone, for up to three pairs of endings. The values are those of the pair with the highest work of separation less the cost of its two cuts, which is the potential's less what the bare slabs gain in DFT. Band edges are those of the unstrained bulk crystals in HSE06, plus any spin–orbit shift from r²SCAN in VASP, lined up by the atoms' potentials in each slab's middle, and followed to the interface along any field there.", "check_against_measurements": {"summary": "The valence offsets were compared with published measurements on 103 pairs, whatever face was measured, and the conduction offsets on 40, many of them derived from measured gaps. They were 0.91 and 0.93 eV off (root mean square). Half of the valence offsets were within 0.38 eV, but 19 missed by over 1 eV, and the worst by 3.9 eV. Sorted afterwards, those with a face that is said to be made neutral by a partly filled plane, or with a warning of a field, did no better than predicting no change, and those with a gap of over 6 eV were about 1.2 eV off. The work and the dipole are unchecked. About a fifth of the library was added after this comparison: most of its magnets, ordered alloys and semimetals, every crystal of over 24 atoms, and those with Pr, Nd or a noble gas.", "properties": {"valence offset": {"bar": "missed, with a mean error in a change of 0.92 eV, against a bar of 0.35 and 1.76 for predicting no change", "least_change_taken_as_resolved": "0.95 eV"}, "conduction offset": {"bar": "missed, with a mean error in a change of 0.70 eV, against a bar of 0.35 and 1.42 for predicting no change", "least_change_taken_as_resolved": "0.95 eV"}}}, "known_limit": "Our DFT code often warns that a k-mesh, which is shifted off Γ, lacks the crystal's symmetry. For 107 bulk crystals with that warning, the HSE06 gaps were within 0.1 eV of VASP's. Its effect on the slabs is untested.", "warnings": ["Nothing tests how far the two crystals would react in time, or whether this interface could be grown. Other faces, endings or oxygen contents can give very different values."], "caution": "Some of these results are doubtful; see the notes after them.", "substrate": {"formula": "InP", "space_group": "F-43m", "lattice_lengths_A": [5.886, 5.886, 5.886], "face": "(110)", "cells_in_the_ending": 1, "outer_planes_before_relaxing": "InP, InP at 2.1 Å", "on_the_relaxed_bare_face": "each element's outermost atom lies at a depth of 0.0 Å for P and 0.7 Å for In", "hse06_gap_eV": 1.38, "r2scan_rvv10_gap_without_spin_orbit_coupling_eV": 1.06, "spin_orbit_coupling_included": true, "bare_ionisation_energy_eV": 5.61, "bare_electron_affinity_eV": 4.23}, "film": {"formula": "LaAlO3", "space_group": "Pm-3m", "lattice_lengths_A": [3.775, 3.775, 3.775], "face": "(110)", "cells_in_the_ending": 1, "outer_planes_before_relaxing": "O, LaAlO at 1.3 Å, O₂ at 2.7 Å (the cut goes through a plane of O₂, and leaves it partly filled, with O)", "on_the_relaxed_bare_face": "each element's outermost atom lies at a depth of 0.0 Å for O, 1.0 Å for La and 1.1 Å for Al", "note": "The lattice lengths are the unstrained crystal's, and the bare levels the strained film's.", "hse06_gap_eV": 4.87, "r2scan_rvv10_gap_without_spin_orbit_coupling_eV": 4.0, "spin_orbit_coupling_included": true, "bare_ionisation_energy_eV": 7.84, "bare_electron_affinity_eV": 2.97}, "fit": "4 cells of LaAlO₃(110) on 3 of InP(110), with [001] along [1-1-2], in 73.5 Å² and 206 atoms; the film is strained by −4.5% and −4.5% in the plane and +2.5% along its normal", "values": {"valence_offset_eV": -2.44, "conduction_offset_eV": 1.05, "work_of_separation_J_per_m2": 0.55, "shortest_distance_across_A": 2.15, "interface_dipole_eV": -0.21, "alignment": "straddling (type I), with the lower conduction edge in InP and the higher valence edge in InP"}, "standard_errors": {}, "definitions": {"valence_offset_eV": "The film's valence edge less the substrate's.", "conduction_offset_eV": "The film's conduction edge less the substrate's.", "work_of_separation_J_per_m2": "The energy to part the interface into two relaxed slabs, with the film still strained.", "shortest_distance_across_A": "The shortest distance between an atom of the substrate and one of the film.", "interface_dipole_eV": "How far joining raises the film's levels against the substrate's, from where a common vacuum level puts them."}, "search": ["the learned potential PET-MAD, with D3's dispersion, relaxed 32 placings, and has a work of separation of 0.64 J/m² for this one", "InP ends, before relaxing and in one cell of its face, in InP, InP at 2.1 Å", "LaAlO₃ ends, before relaxing and in one cell of its face, in O, LaAlO at 1.3 Å, O₂ at 2.7 Å (the cut goes through a plane of O₂, and leaves it partly filled, with O)"], "other_endings": [], "bonding": "shortest distance across 2.15 Å (O–In, the film's atom first); contacts within 1.17 times their covalent radii and 0.7 Å of both atoms' shortest: O–In 2.7 per nm² at 2.15–2.27 Å, La–P 2.7 per nm² at 3.05–3.24 Å, La–In 1.4 per nm² at 3.95 Å", "structure": {"cell_A": [[4.162, 5.886, 0.0], [-8.324, 5.886, 0.0], [0.0, 0.0, 56.0]], "symbols": "In P In P In P In P In P In P In P In P In P In P In P In P In P In P In P In P In P In P In P In P In P In P In P In P In P In P In P In P In P In P In P In P In P O La Al O O O La Al O O O La Al O O O La Al O O O La Al O O O La Al O O O La Al O O O La Al O O O La Al O O O La Al O O O La Al O O O La Al O O O La Al O O O La Al O O O La Al O O O La Al O O O La Al O O O La Al O O O La Al O O O La Al O O O La Al O O O La Al O O O La Al O O O La Al O O O La Al O O O La Al O O O La Al O O O La Al O O", "substrate_atoms": 66, "positions_from_the_learned_potential_A": [[-4.16, 5.47, 7.85], [-2.08, 10.12, 7.19], [-2.08, 8.82, 9.41], [-4.16, 7.35, 9.51], [-4.16, 5.87, 11.61], [-2.08, 10.27, 11.55], [-2.08, 8.83, 13.65], [-4.16, 7.36, 13.65], [-4.16, 5.89, 15.73], [-2.08, 10.3, 15.73], [-2.08, 8.83, 17.81], [-4.16, 7.36, 17.81], [-4.16, 5.89, 19.89], [-2.08, 10.3, 19.89], [-2.08, 8.83, 21.98], [-4.16, 7.36, 21.98], [-4.16, 5.89, 24.07], [-2.06, 10.25, 24.14], [-2.18, 8.96, 26.42], [-4.09, 7.28, 26.22], [-4.08, 5.58, 28.16], [-6.44, 4.6, 28.54], [-4.16, 11.35, 7.85], [2.08, 4.23, 7.19], [-6.24, 8.82, 9.41], [0.0, 1.47, 9.51], [-4.16, 11.75, 11.61], [2.08, 4.38, 11.55], [2.08, 2.94, 13.65], [0.0, 1.47, 13.65], [0.0, 0.0, 15.73], [2.08, 4.41, 15.73], [2.08, 2.94, 17.81], [0.0, 1.47, 17.81], [0.0, 0.0, 19.89], [2.08, 4.41, 19.89], [2.08, 2.94, 21.98], [0.0, 1.47, 21.98], [-4.14, 11.71, 24.0], [2.06, 4.44, 23.99], [-6.15, 8.73, 25.97], [0.01, 1.55, 25.95], [4.02, 5.96, 27.94], [2.22, 4.28, 27.96], [-0.0, 5.47, 7.85], [-2.08, 4.23, 7.19], [-2.08, 2.93, 9.41], [0.0, 7.35, 9.51], [0.0, 5.87, 11.61], [-2.08, 4.38, 11.55], [-2.08, 2.94, 13.65], [-0.0, 7.36, 13.65], [0.0, 5.89, 15.73], [-2.08, 4.41, 15.73], [-2.08, 2.94, 17.81], [-0.0, 7.36, 17.81], [0.0, 5.89, 19.89], [-2.08, 4.41, 19.89], [-2.08, 2.94, 21.98], [-0.0, 7.36, 21.98], [-0.03, 5.93, 24.07], [-2.09, 4.42, 24.04], [-2.1, 2.92, 26.09], [-0.08, 7.43, 26.19], [0.07, 5.42, 27.71], [-1.97, 4.12, 28.3], [1.23, 2.96, 48.81], [-7.38, 6.85, 47.78], [0.04, 3.81, 47.69], [-1.26, 2.52, 47.97], [-1.1, 4.62, 46.42], [0.92, 3.18, 46.25], [-1.11, 2.42, 44.94], [-6.3, 8.29, 45.0], [-7.34, 6.82, 44.98], [1.0, 3.13, 43.58], [-1.09, 4.61, 43.63], [-3.18, 3.88, 42.25], [-0.06, 3.88, 42.25], [-1.1, 2.41, 42.25], [-1.1, 4.62, 40.88], [0.98, 3.15, 40.88], [-1.1, 2.41, 39.51], [-2.14, 5.35, 39.51], [-3.18, 3.88, 39.51], [0.98, 3.15, 38.14], [-1.1, 4.62, 38.14], [-3.18, 3.88, 36.77], [-0.06, 3.88, 36.77], [-1.1, 2.41, 36.77], [-1.1, 4.57, 35.38], [0.97, 3.1, 35.45], [-1.1, 2.41, 34.07], [-2.12, 5.36, 34.04], [-3.16, 3.87, 33.93], [0.96, 3.27, 32.82], [-1.05, 4.73, 32.58], [-3.18, 3.92, 31.31], [0.07, 3.81, 31.37], [-1.23, 2.5, 31.37], [1.16, 2.85, 30.3], [-2.93, 5.91, 48.81], [-3.22, 3.91, 47.78], [-4.12, 6.75, 47.69], [-5.42, 5.46, 47.97], [-5.27, 7.56, 46.42], [-3.24, 6.13, 46.25], [-5.27, 5.36, 44.94], [-2.13, 5.35, 45.0], [-3.18, 3.87, 44.98], [-3.17, 6.07, 43.58], [-5.25, 7.55, 43.63], [-7.35, 6.82, 42.25], [-4.23, 6.82, 42.25], [-5.27, 5.35, 42.25], [-5.27, 7.56, 40.88], [-3.18, 6.09, 40.88], [-5.27, 5.35, 39.51], [-6.31, 8.3, 39.51], [-7.35, 6.82, 39.51], [-3.19, 6.09, 38.14], [-5.27, 7.56, 38.14], [-7.35, 6.82, 36.77], [-4.23, 6.82, 36.77], [-5.27, 5.35, 36.77], [-5.27, 7.5, 35.38], [-3.18, 6.04, 35.43], [-5.28, 5.34, 34.07], [-6.29, 8.32, 34.04], [-7.35, 6.82, 33.94], [-3.16, 6.18, 32.74], [-5.26, 7.68, 32.59], [-7.36, 6.81, 31.39], [-4.16, 6.82, 31.42], [-5.35, 5.42, 31.37], [-3.24, 6.06, 30.08], [3.31, 5.91, 48.81], [-5.3, 9.79, 47.78], [2.13, 6.75, 47.69], [0.82, 5.46, 47.97], [0.98, 7.56, 46.42], [3.01, 6.13, 46.25], [0.97, 5.36, 44.94], [-4.22, 11.23, 45.0], [-5.26, 9.76, 44.98], [3.08, 6.07, 43.58], [0.99, 7.55, 43.63], [-1.1, 6.82, 42.25], [2.02, 6.82, 42.25], [0.98, 5.35, 42.25], [0.98, 7.56, 40.88], [3.06, 6.09, 40.88], [0.98, 5.35, 39.51], [-0.06, 8.3, 39.51], [-1.1, 6.82, 39.51], [3.06, 6.09, 38.14], [0.98, 7.56, 38.14], [-1.1, 6.82, 36.77], [2.02, 6.82, 36.77], [0.98, 5.35, 36.77], [1.01, 7.58, 35.39], [3.09, 6.12, 35.41], [0.98, 5.36, 34.11], [-0.07, 8.28, 34.02], [-1.09, 6.82, 34.15], [2.97, 6.0, 32.69], [0.89, 7.48, 32.57], [-1.16, 6.82, 31.18], [2.09, 6.76, 31.34], [0.85, 5.45, 30.91], [3.29, 6.16, 30.06], [-0.85, 8.85, 48.81], [-1.14, 6.85, 47.78], [-2.04, 9.69, 47.69], [-3.34, 8.41, 47.97], [-3.18, 10.5, 46.42], [-1.16, 9.07, 46.25], [-3.19, 8.3, 44.94], [-0.05, 8.29, 45.0], [-1.09, 6.82, 44.98], [-1.08, 9.02, 43.58], [-3.17, 10.49, 43.63], [-5.27, 9.77, 42.25], [-2.14, 9.77, 42.25], [-3.18, 8.3, 42.25], [-3.19, 10.5, 40.88], [-1.1, 9.03, 40.88], [-3.18, 8.3, 39.51], [-4.23, 11.24, 39.51], [-5.27, 9.77, 39.51], [-1.1, 9.03, 38.14], [-3.18, 10.5, 38.14], [-5.27, 9.77, 36.77], [-2.14, 9.77, 36.77], [-3.18, 8.3, 36.77], [-3.14, 10.53, 35.39], [-1.07, 9.05, 35.43], [-3.19, 8.33, 34.07], [-4.24, 11.21, 34.01], [-5.25, 9.76, 34.23], [-1.2, 9.0, 32.77], [-3.25, 10.44, 32.59], [-5.26, 9.8, 30.86], [-2.04, 9.68, 31.28], [-3.3, 8.39, 31.07], [-0.71, 8.79, 30.26]], "relaxed_positions_A": [[-4.16, 5.47, 7.85], [-2.08, 10.12, 7.19], [-2.08, 8.82, 9.41], [-4.16, 7.35, 9.51], [-4.16, 5.87, 11.61], [-2.08, 10.27, 11.55], [-2.08, 8.83, 13.65], [-4.16, 7.36, 13.65], [-4.16, 5.89, 15.73], [-2.08, 10.3, 15.73], [-2.08, 8.83, 17.81], [-4.16, 7.36, 17.81], [-4.16, 5.89, 19.89], [-2.08, 10.3, 19.89], [-2.08, 8.83, 21.98], [-4.16, 7.36, 21.98], [-4.16, 5.88, 24.07], [-2.06, 10.24, 24.15], [-2.18, 8.96, 26.44], [-4.09, 7.27, 26.22], [-4.05, 5.57, 28.16], [-6.44, 4.63, 28.55], [-4.16, 11.35, 7.85], [2.08, 4.23, 7.19], [-6.24, 8.82, 9.41], [0.0, 1.47, 9.51], [-4.16, 11.75, 11.61], [2.08, 4.38, 11.55], [2.08, 2.94, 13.65], [0.0, 1.47, 13.65], [0.0, 0.0, 15.73], [2.08, 4.41, 15.73], [2.08, 2.94, 17.81], [0.0, 1.47, 17.81], [0.0, 0.0, 19.89], [2.08, 4.41, 19.89], [2.08, 2.94, 21.98], [0.0, 1.47, 21.98], [-4.13, 11.71, 24.0], [2.06, 4.44, 23.99], [-6.14, 8.73, 25.95], [0.01, 1.56, 25.93], [4.0, 5.96, 27.91], [2.23, 4.24, 27.97], [-0.0, 5.47, 7.85], [-2.08, 4.23, 7.19], [-2.08, 2.93, 9.41], [0.0, 7.35, 9.51], [0.0, 5.87, 11.61], [-2.08, 4.38, 11.55], [-2.08, 2.94, 13.65], [0.0, 7.36, 13.65], [0.0, 5.89, 15.73], [-2.08, 4.41, 15.73], [-2.08, 2.94, 17.81], [0.0, 7.36, 17.81], [0.0, 5.89, 19.89], [-2.08, 4.41, 19.89], [-2.08, 2.94, 21.98], [0.0, 7.36, 21.98], [-0.04, 5.93, 24.07], [-2.09, 4.42, 24.04], [-2.1, 2.9, 26.08], [-0.08, 7.42, 26.21], [0.08, 5.39, 27.72], [-1.97, 4.08, 28.31], [1.23, 2.96, 48.84], [-7.38, 6.85, 47.81], [0.04, 3.81, 47.73], [-1.26, 2.52, 48.01], [-1.11, 4.62, 46.46], [0.92, 3.18, 46.28], [-1.11, 2.42, 44.97], [-6.3, 8.29, 45.03], [-7.34, 6.82, 45.01], [0.99, 3.13, 43.62], [-1.09, 4.61, 43.66], [-3.19, 3.88, 42.28], [-0.07, 3.88, 42.28], [-1.11, 2.41, 42.28], [-1.11, 4.62, 40.91], [0.98, 3.15, 40.91], [-1.11, 2.41, 39.54], [-2.15, 5.35, 39.54], [-3.19, 3.88, 39.54], [0.97, 3.15, 38.18], [-1.11, 4.62, 38.18], [-3.19, 3.88, 36.81], [-0.07, 3.88, 36.81], [-1.11, 2.41, 36.81], [-1.11, 4.57, 35.4], [0.97, 3.09, 35.48], [-1.1, 2.41, 34.09], [-2.13, 5.36, 34.06], [-3.16, 3.87, 33.94], [0.96, 3.28, 32.84], [-1.05, 4.73, 32.59], [-3.18, 3.91, 31.31], [0.07, 3.81, 31.39], [-1.23, 2.5, 31.39], [1.17, 2.85, 30.32], [-2.93, 5.91, 48.84], [-3.22, 3.91, 47.81], [-4.12, 6.75, 47.73], [-5.43, 5.47, 48.01], [-5.27, 7.56, 46.46], [-3.24, 6.13, 46.28], [-5.28, 5.36, 44.97], [-2.14, 5.35, 45.03], [-3.18, 3.87, 45.01], [-3.17, 6.08, 43.62], [-5.25, 7.55, 43.66], [-7.35, 6.82, 42.28], [-4.23, 6.82, 42.28], [-5.27, 5.35, 42.28], [-5.27, 7.56, 40.91], [-3.19, 6.09, 40.91], [-5.27, 5.35, 39.54], [-6.31, 8.3, 39.54], [-7.35, 6.82, 39.54], [-3.19, 6.09, 38.18], [-5.27, 7.56, 38.18], [-7.35, 6.82, 36.81], [-4.23, 6.82, 36.81], [-5.27, 5.35, 36.81], [-5.28, 7.5, 35.4], [-3.19, 6.04, 35.45], [-5.28, 5.34, 34.09], [-6.29, 8.32, 34.05], [-7.36, 6.82, 33.95], [-3.16, 6.18, 32.76], [-5.26, 7.68, 32.59], [-7.36, 6.8, 31.38], [-4.16, 6.81, 31.43], [-5.35, 5.42, 31.39], [-3.24, 6.07, 30.09], [3.31, 5.91, 48.84], [-5.3, 9.79, 47.81], [2.12, 6.75, 47.73], [0.82, 5.47, 48.01], [0.97, 7.56, 46.46], [3.0, 6.13, 46.28], [0.97, 5.36, 44.97], [-4.22, 11.23, 45.03], [-5.26, 9.76, 45.01], [3.08, 6.08, 43.62], [0.99, 7.55, 43.66], [-1.11, 6.82, 42.28], [2.01, 6.82, 42.28], [0.98, 5.35, 42.28], [0.97, 7.56, 40.91], [3.06, 6.09, 40.91], [0.98, 5.35, 39.54], [-0.07, 8.3, 39.54], [-1.11, 6.82, 39.54], [3.06, 6.09, 38.18], [0.98, 7.56, 38.18], [-1.11, 6.82, 36.81], [2.01, 6.82, 36.81], [0.98, 5.35, 36.81], [1.01, 7.59, 35.41], [3.09, 6.12, 35.43], [0.98, 5.36, 34.11], [-0.07, 8.28, 34.04], [-1.09, 6.82, 34.18], [2.97, 6.0, 32.7], [0.88, 7.48, 32.57], [-1.17, 6.82, 31.19], [2.09, 6.76, 31.34], [0.83, 5.45, 30.9], [3.28, 6.17, 30.06], [-0.85, 8.85, 48.84], [-1.14, 6.85, 47.81], [-2.04, 9.69, 47.73], [-3.34, 8.41, 48.01], [-3.19, 10.5, 46.46], [-1.16, 9.07, 46.28], [-3.19, 8.3, 44.97], [-0.06, 8.29, 45.03], [-1.1, 6.82, 45.01], [-1.09, 9.02, 43.62], [-3.17, 10.49, 43.66], [-5.27, 9.77, 42.28], [-2.15, 9.77, 42.28], [-3.19, 8.3, 42.28], [-3.19, 10.5, 40.91], [-1.11, 9.03, 40.91], [-3.19, 8.3, 39.54], [-4.23, 11.24, 39.54], [-5.27, 9.77, 39.54], [-1.11, 9.03, 38.18], [-3.19, 10.5, 38.18], [-5.27, 9.77, 36.81], [-2.15, 9.77, 36.81], [-3.19, 8.3, 36.81], [-3.14, 10.54, 35.41], [-1.07, 9.06, 35.45], [-3.2, 8.33, 34.08], [-4.24, 11.21, 34.02], [-5.25, 9.76, 34.24], [-1.2, 9.0, 32.78], [-3.26, 10.43, 32.6], [-5.25, 9.8, 30.89], [-2.03, 9.68, 31.28], [-3.3, 8.39, 31.08], [-0.71, 8.79, 30.27]], "largest_force_eV_per_A": 0.064}, "notes_on_the_results": {"warnings": ["In the slab of LaAlO₃, the elements' potentials have shifted from the bulk's by amounts that differ by 0.52 eV, and their mean places its edges.", "LaAlO₃'s bare levels, and so the dipole, are those of its partly filled plane, and may be far from a real surface's. So may the line-up, where the crystals hardly bond."]}, "run_times": ["structure search with the learned potential PET-MAD and D3 (206 atoms): 530 s on 16 vCPUs (AMD EPYC).", "r²SCAN+rVV10 potentials and edges of a bulk crystal in our DFT code, 2 runs (2 to 5 atoms): 4 to 13 s each on 16 vCPUs (AMD EPYC, Intel Xeon).", "HSE06 band edges of a bulk crystal in our DFT code, 2 runs (2 to 5 atoms): 5 to 19 s each on 16 vCPUs (AMD EPYC, Intel Xeon).", "r²SCAN+rVV10 relaxation of a slab in our DFT code, 3 runs (66 to 206 atoms): 43 to 607 s each on 16 vCPUs (AMD EPYC).", "r²SCAN+rVV10 single point of a slab in our DFT code, 3 runs (66 to 206 atoms): 25 to 222 s each on 16 vCPUs (AMD EPYC, Intel Xeon)."]}